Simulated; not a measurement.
{"formula": "Ba2SbCl", "space_group": "Pnma", "property": "orbital make-up of the electronic states", "method": {"name": "r²SCAN+rVV10, with Löwdin's projections of the states", "program": "our DFT code", "known_error": "In our tests on 61 crystals, our DFT code and VASP agreed within 0.05 eV on a centre and 1 point on a share nine times in ten, but another choice of orbitals often changes a share by 10 to 60% of itself, and typically moves a centre by 0.1 eV, or by 0.3 for an early metal's d and 0.7 for a metal's p."}, "notes": ["Our DFT code projects the states on free atoms' orbitals, made orthogonal by Löwdin's method, and our own script averages over energy, so counts and shares are approximate.", "A shell's centre is the mean energy of the middle 80% of its filled states, over all its element's atoms, and its marks are the means around their 10% and 90% points. Its count includes its share of the bonds, so a formally empty shell has one too.", "Energies are from the valence-band top, and states are counted down to −17 eV. A shell may have gaps between its marks, so its centre is a mean and needn't be a level. Weight in a distant band can pull a mark far out, and the centre too.", "The shares of the highest filled and the lowest empty state are means over any states that are degenerate with them. Those within 0.3 eV can differ, since a flatter band nearby can outweigh that state.", "The rest of the states lies in shells that aren't named, such as most elements' outer s, or in no orbital, as between the atoms. Most metals' empty p shells aren't projected on, so their neighbours' counts and shares take in part of that weight.", "The empty d shell of Ba is projected on for the shares, and not for the counts.", "The d shell of Ba is wide enough to take in part of the neighbours' states, so its weight in the filled states can be too high.", "These states are calculated without spin–orbit coupling, which would split Ba 5p and Sb 5p.", "The remaining notes are on the crystal's structure and ground state.", "Without spin–orbit coupling, a narrow gap in r²SCAN+rVV10 of a compound of Sb, Te, Hg or Tl can be too wide as well as too narrow."], "structure": {"cell": {"a": 8.238, "b": 4.78, "c": 15.899}, "sites": [["Ba", "4c", 0.1508, 0.25, 0.245], ["Ba", "4c", 0.2683, 0.25, 0.4993], ["Sb", "4c", 0.0946, 0.25, 0.8556], ["Cl", "4c", 0.415, 0.25, 0.0957]], "relaxed_in": "r²SCAN+rVV10", "starting_structure": "a guess, made by putting other elements into another crystal's structure, and relaxing or resizing it with learned potentials"}, "values": {"filled_shells": {"Ba 5p": {"electrons_per_atom": 5.9, "centre_eV": -13.8, "lower_mark_eV": -14.0, "upper_mark_eV": -13.6}, "Sb 5s": {"electrons_per_atom": 1.8, "centre_eV": -7.83, "lower_mark_eV": -8.0, "upper_mark_eV": -7.7}, "Sb 5p": {"electrons_per_atom": 5.0, "centre_eV": -1.02, "lower_mark_eV": -1.6, "upper_mark_eV": -0.6}, "Cl 3p": {"electrons_per_atom": 5.8, "centre_eV": -5.28, "lower_mark_eV": -5.6, "upper_mark_eV": -5.0}}, "shares_within_0.3_eV_of_the_valence_band_top_percent": {"Sb 5p": 75, "Ba 5d": 21, "Cl 3p": 1, "the rest": 3}, "shares_within_0.3_eV_of_the_conduction_band_bottom_percent": {"Ba 5d": 91, "Sb 5p": 4, "Cl 3p": 1, "the rest": 4}, "shares_of_the_highest_filled_state_percent": {"Sb 5p": 82, "Ba 5d": 14, "Cl 3p": 1, "the rest": 4}, "shares_of_the_lowest_empty_state_percent": {"Ba 5d": 96, "Cl 3p": 1, "Sb 5p": 1, "the rest": 3}}, "ground_state": {"method": "r²SCAN+rVV10", "program": "our DFT code", "energy_above_hull_meV_per_atom": 24, "magnetic_order": "none"}, "notes_on_the_results": {"notes": ["The highest energy at which Ba 5p holds most of the states is −13.49 eV, and the next band begins 5.35 eV above that.", "The remaining notes are on the crystal's structure and ground state.", "An estimate puts this formula's other structure higher. It rests on a stored DFT result in VASP's r²SCAN+rVV10, shifted by a fit to the scale of our DFT code's r²SCAN+rVV10. Only the shift depends on a structure that a learned potential relaxed."]}, "run_times": {"this_property": ["Our DFT code, r²SCAN+rVV10 single point with density of states, 2 runs (16 atoms, 72 k-points, 336-point k-mesh for the density of states): 85 s to 1.7 min each on 16 vCPUs (Intel Xeon).", "Of these, the runs added for the analysis of the shells (methods run: r²SCAN+rVV10) used 23 vCPU-minutes.", "Of these, the runs added for the analysis of the band edges (methods run: r²SCAN+rVV10) used 27 vCPU-minutes.", "A calculation may also rest on runs that weren't added for it."]}}